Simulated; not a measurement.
{"material": "I4/mcm Co₂B(110) on P6₃mc CdS(10-10)", "family": "metals on semiconductors and insulators", "design": {"substrate": "CdS", "film": "Co2B", "fit": 1}, "method": "One abrupt interface between two stoichiometric slabs in vacuum, at 0 K, with the film strained to the substrate. Each crystal was relaxed beforehand in r²SCAN+rVV10 in VASP. The learned potential PET-MAD ranked its faces and endings, and with D3 chose the arrangement, and but for a ferromagnet set the film's thinning and inner displacements and each slab's far face, which DFT holds as they are. r²SCAN+rVV10 in our DFT code (PAW, 480 eV, dipole correction) relaxed up to 6 Å on each side of the interface, and the same atoms of each slab alone, for up to three pairs of endings. The values are those of the pair with the highest work of separation less what its two cuts cost in the potential. Band edges are those of the unstrained bulk crystals in HSE06, plus any spin–orbit shift from r²SCAN in VASP, lined up by the atoms' potentials in each slab's middle, and followed to the interface along any field there.", "check_against_measurements": {"summary": "The barriers were compared with published measurements on 249 pairs, whatever face was measured and with a pair's two barriers related by its measured gap, and were 0.45 eV off for electrons and 0.53 for holes (root mean square), with the largest misses on wide gaps. Their differences between two substrates under one metal beat predicting none, though for electrons only narrowly without the gaps of over 5 eV, but those between two metals on one substrate didn't: they were 0.44 eV off against 0.38, though 70% of those measured at 0.2 eV or more had the right sign. The works were compared with those of 62 pairs, mostly from liquid drops on ceramics or glass and then raised by 28% (the median by which the solid metals' calculated surface energies exceed their liquids' measured surface tensions), and were 0.76 J/m² too high on average, most of all on nitrides, SiC and diamond, and their differences were worse than predicting none (1.04 against 0.54 J/m²). The dipole is unchecked. Where two metals' barriers were calculated to differ by 0.65 eV or more, the measured difference was typically a third of that, so a ranking of metals is the calculation's, and may not hold in real contacts. The 25 electron barriers that were calculated at 0.6 eV or less, with 1.5 eV or more for holes, were 0.5 eV too low on average. About a fifth of the library was added after this comparison: most of its magnets, ordered alloys and semimetals, every crystal of over 24 atoms, and those with Pr, Nd or a noble gas. Eleven electron barriers with those metals, seven of them Cr's, were then 0.77 eV off, or 0.43 without Cr on BN, which was 2.2 eV too low. Three more were stopped unfinished.", "properties": {"electron barrier": {"bar": "missed, with an error in a change of substrate of 0.63 eV, against a bar of 0.40 and 1.31 for predicting no change", "least_change_taken_as_resolved": "0.65 eV"}, "hole barrier": {"bar": "missed, with an error in a change of substrate of 0.80 eV, against a bar of 0.40 and 1.71 for predicting no change", "least_change_taken_as_resolved": "0.8 eV"}}, "failed": {"a barrier's change between two metals on one substrate": "an error of 0.44 eV, against a bar of 0.40 and 0.38 for predicting no change", "work of separation": "an error in a change of 1.04 J/m², against a bar of 0.45 and 0.54 for predicting no change"}}, "known_limit": "Against measurements of liquid metals on crystals with a gap, this method's works of separation did worse than predicting no change. They are those of ideal, clean faces, and can be many times the measured ones, above all on diamond, SiC and nitrides. Where a line on other endings gives only their values, their warnings weren't printed. Such an ending may have a field, charge in its bands, next to no gap or rearranged atoms, as about half of those in a test of junctions did.", "warnings": ["Nothing tests whether the two crystals would react, or whether this interface could be grown. Other faces, endings or oxygen contents can give very different values."], "substrate": {"formula": "CdS", "space_group": "P6_3mc", "lattice_lengths_A": [4.149, 4.149, 6.761], "face": "(10-10)", "cells_in_the_ending": 1, "outer_planes_before_relaxing": "CdS, CdS at 1.2 Å", "hse06_gap_eV": 2.19, "spin_orbit_coupling_included": true, "bare_ionisation_energy_eV": 6.74, "bare_electron_affinity_eV": 4.55}, "film": {"formula": "Co2B", "space_group": "I4/mcm", "lattice_lengths_A": [4.914, 4.914, 4.244], "face": "(110)", "cells_in_the_ending": 1, "outer_planes_before_relaxing": "Co₂, Co at 1.2 Å, B₂ at 1.7 Å, Co at 2.3 Å", "bare_work_function_eV": 5.04}, "fit": "2 cells of Co₂B(110) on 1 of CdS(10-10), with [001] along [1-210], in 28.1 Å² and 72 atoms; the film is strained by −2.2% and −2.7% in the plane and +2.7% along its normal", "values": {"electron_barrier_eV": 0.41, "hole_barrier_eV": 1.78, "work_of_separation_J_per_m2": 2.18, "shortest_distance_across_A": 2.22, "interface_dipole_eV": 0.09}, "standard_errors": {}, "definitions": {"electron_barrier_eV": "The substrate's conduction edge less the Fermi level.", "hole_barrier_eV": "The Fermi level less the substrate's valence edge.", "work_of_separation_J_per_m2": "The energy to part the interface into two relaxed slabs, with the film still strained.", "shortest_distance_across_A": "The shortest distance between an atom of the substrate and one of the film.", "interface_dipole_eV": "How far joining raises the film's levels against the substrate's, from where a common vacuum level puts them."}, "search": ["the learned potential PET-MAD, with D3's dispersion, relaxed 32 placings of 2 pairs of endings, and has a work of separation of 2.29 J/m² for this one", "CdS ends, before relaxing and in one cell of its face, in CdS, CdS at 1.2 Å", "Co₂B ends, before relaxing and in one cell of its face, in Co₂, Co at 1.2 Å, B₂ at 1.7 Å, Co at 2.3 Å", "the potential has no spin, and was given Ni in place of Co", "in the search, ferromagnetic Co₂B kept its bulk's structure throughout"], "other_endings": ["in the same DFT with Co₂B ending in Co, B₂ at 0.6 Å, Co at 1.1 Å, Co₂ at 2.3 Å, which ranks 0.50 J/m² behind: electron barrier 0.47 eV, hole barrier 1.72 eV, dipole −0.68 eV and work of separation 1.68 J/m²"], "bonding": "shortest distance across 2.22 Å (Co–S, the film's atom first); contacts within 1.17 times their covalent radii and 0.7 Å of both atoms' shortest: Co–S 7.1 per nm² at 2.22–2.26 Å, Co–Cd 25.0 per nm² at 2.73–2.94 Å", "structure": {"cell_A": [[4.149, 0.0, 0.0], [0.0, 6.761, 0.0], [0.0, 0.0, 48.0]], "symbols": "Cd S Cd S Cd S Cd S Cd S Cd S Cd S Cd S Cd S Cd S Cd S Cd S Co B B Co Co Co Co B B Co Co Co Co B B Co Co Co Co B B Co Co Co Co B B Co Co Co Co B B Co Co Co Co B B Co Co Co Co B B Co Co Co", "substrate_atoms": 24, "positions_from_the_learned_potential_A": [[2.08, 6.3, 7.64], [2.07, 4.02, 6.89], [0.0, 3.36, 8.13], [0.0, 0.77, 8.28], [0.0, 6.71, 10.7], [0.0, 4.18, 10.6], [2.07, 3.38, 11.82], [2.07, 0.84, 11.82], [2.07, 0.0, 14.22], [2.07, 4.22, 14.22], [0.0, 3.38, 15.41], [0.0, 0.84, 15.41], [4.15, 0.0, 17.81], [4.15, 4.22, 17.81], [2.07, 3.38, 19.01], [2.07, 0.84, 19.01], [2.07, 0.0, 21.4], [2.07, 4.22, 21.4], [0.0, 3.39, 22.59], [0.0, 0.84, 22.59], [0.01, 6.74, 24.94], [0.02, 4.19, 24.99], [2.09, 3.97, 26.49], [2.09, 0.7, 26.18], [0.01, 0.66, 41.11], [1.05, 2.35, 40.53], [3.12, 2.35, 40.53], [0.01, 4.04, 39.95], [0.01, 6.28, 38.74], [0.01, 1.8, 38.74], [0.01, 4.04, 37.54], [3.12, 2.35, 36.96], [1.05, 2.35, 36.96], [0.01, 0.66, 36.38], [0.01, 2.9, 35.18], [0.01, 5.18, 35.18], [0.01, 0.66, 33.97], [1.05, 2.35, 33.39], [3.12, 2.35, 33.39], [0.01, 4.04, 32.81], [0.01, 6.28, 31.61], [0.01, 1.8, 31.61], [0.01, 4.04, 30.4], [3.12, 2.35, 29.82], [1.05, 2.35, 29.82], [0.01, 0.66, 29.24], [0.01, 2.9, 28.04], [0.01, 5.18, 28.04], [2.09, 4.04, 41.11], [3.12, 5.73, 40.53], [1.05, 5.73, 40.53], [2.09, 0.66, 39.95], [2.09, 2.9, 38.74], [2.09, 5.18, 38.74], [2.09, 0.66, 37.54], [1.05, 5.73, 36.96], [3.12, 5.73, 36.96], [2.09, 4.04, 36.38], [2.09, 6.28, 35.18], [2.09, 1.8, 35.18], [2.09, 4.04, 33.97], [3.12, 5.73, 33.39], [1.05, 5.73, 33.39], [2.09, 0.66, 32.81], [2.09, 2.9, 31.61], [2.09, 5.18, 31.61], [2.09, 0.66, 30.4], [1.05, 5.73, 29.82], [3.12, 5.73, 29.82], [2.09, 4.04, 29.24], [2.09, 6.28, 28.04], [2.09, 1.8, 28.04]], "relaxed_positions_A": [[2.08, 6.3, 7.64], [2.07, 4.02, 6.89], [0.0, 3.36, 8.13], [0.0, 0.77, 8.28], [0.0, 6.71, 10.7], [0.0, 4.18, 10.6], [2.07, 3.38, 11.82], [2.07, 0.84, 11.82], [2.07, 0.0, 14.22], [2.07, 4.22, 14.22], [0.0, 3.38, 15.41], [0.0, 0.84, 15.41], [4.15, 0.0, 17.81], [4.15, 4.22, 17.81], [2.07, 3.38, 19.01], [2.07, 0.84, 19.01], [2.07, 0.0, 21.4], [2.07, 4.22, 21.4], [-0.0, 3.38, 22.55], [0.0, 0.86, 22.55], [0.01, 6.79, 24.92], [0.01, 4.23, 24.92], [2.09, 3.96, 26.43], [2.09, 0.71, 26.21], [0.01, 0.66, 41.14], [1.05, 2.35, 40.55], [3.13, 2.35, 40.55], [0.01, 4.04, 39.97], [0.01, 6.28, 38.77], [0.01, 1.8, 38.77], [0.01, 4.04, 37.57], [3.13, 2.35, 36.99], [1.05, 2.35, 36.99], [0.01, 0.66, 36.4], [0.01, 2.9, 35.2], [0.01, 5.18, 35.2], [0.01, 0.66, 34.0], [1.05, 2.35, 33.42], [3.13, 2.35, 33.42], [0.01, 4.04, 32.81], [0.01, 6.28, 31.64], [0.01, 1.79, 31.64], [0.01, 4.04, 30.51], [3.13, 2.35, 29.89], [1.05, 2.35, 29.89], [0.01, 0.66, 29.28], [0.01, 2.88, 28.11], [0.01, 5.19, 28.11], [2.09, 4.04, 41.14], [3.13, 5.73, 40.55], [1.05, 5.73, 40.55], [2.09, 0.66, 39.97], [2.09, 2.9, 38.77], [2.09, 5.18, 38.77], [2.09, 0.66, 37.57], [1.05, 5.73, 36.99], [3.13, 5.73, 36.99], [2.09, 4.04, 36.4], [2.09, 6.28, 35.2], [2.09, 1.8, 35.2], [2.09, 4.04, 34.0], [3.13, 5.73, 33.42], [1.05, 5.73, 33.42], [2.09, 0.66, 32.81], [2.09, 2.9, 31.63], [2.09, 5.18, 31.63], [2.09, 0.66, 30.45], [1.05, 5.72, 29.88], [3.13, 5.72, 29.88], [2.09, 4.04, 29.16], [2.09, 6.27, 28.12], [2.09, 1.8, 28.14]], "largest_force_eV_per_A": 0.071}, "run_times": ["structure search with the learned potential PET-MAD and D3 (72 atoms): 89 s on 16 vCPUs (AMD EPYC).", "r²SCAN+rVV10 potentials and edges of a bulk crystal in our DFT code (4 atoms): 5 s on 16 vCPUs (Intel Xeon).", "HSE06 band edges of a bulk crystal in our DFT code (4 atoms): 23 s on 16 vCPUs (Intel Xeon).", "r²SCAN+rVV10 relaxation of a slab in our DFT code, 5 runs (24 to 72 atoms): 17 to 1,333 s each on 16 vCPUs (AMD EPYC, Intel Xeon).", "r²SCAN+rVV10 single point of a slab in our DFT code, 5 runs (24 to 72 atoms): 36 to 1,286 s each on 16 vCPUs (AMD EPYC)."]}